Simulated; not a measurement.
{"formula": "K2Os3O5Cl7", "space_group": "C2/c", "property": "orbital make-up of the electronic states", "method": {"name": "r²SCAN, with Löwdin's projections of the states", "program": "our DFT code", "known_error": "In our tests on 61 crystals, our DFT code and VASP agreed within 0.05 eV on a centre and 1 point on a share nine times in ten, but another choice of orbitals often changes a share by 10 to 60% of itself, and typically moves a centre by 0.1 eV, or by 0.3 for an early metal's d and 0.7 for a metal's p."}, "notes": ["Our DFT code projects the states on free atoms' orbitals, made orthogonal by Löwdin's method, and our own script averages over energy, so counts and shares are approximate.", "A shell's centre is the mean energy of the middle 80% of its filled states, over all its element's atoms, and its marks are the means around their 10% and 90% points. Its count includes its share of the bonds, so a formally empty shell has one too.", "What a shell has below the lowest energy that is counted, as in the 2s bands of N, O and F, is left out, so its count can be short.", "Energies are from the Fermi level, and states are counted down to −12 eV, or −17 for K 3p. A shell may have gaps between its marks, so its centre is a mean and needn't be a level. Weight in a distant band can pull a mark far out, and the centre too.", "Densities of states are of both spins, and are converged to about 5%, except beside narrow peaks and in dips. Those at the Fermi level are averaged over about 0.1 eV, so beside a steep edge they take in its tail.", "The empty d shell of K isn't projected on, though those of Ca, Sr and Ba are. So the other atoms' figures take in part of that weight, and can read up to about a fifth higher than they would beside one of those three.", "The rest of the states lies in shells that aren't named, such as most elements' outer s, or in no orbital, as between the atoms. Most metals' empty p shells aren't projected on, so their neighbours' counts and shares take in part of that weight.", "These states are calculated without spin–orbit coupling, which would split Os 5d.", "The remaining notes are on the crystal's structure and ground state.", "Without a U, r²SCAN can turn an insulating oxide or halide with moments into a metal.", "r²SCAN can give a metal moments that are too large, or that the real one lacks, and can choose the wrong order."], "caution": "Some of these results are doubtful; see the notes after them.", "values": {"filled_shells": {"K 3p": {"electrons_per_atom": 6.0, "centre_eV": -12.77, "lower_mark_eV": -12.8, "upper_mark_eV": -12.7}, "Os 5d": {"electrons_per_atom": 5.6, "centre_eV": -4.43, "lower_mark_eV": -8.2, "upper_mark_eV": -0.4}, "O 2p": {"electrons_per_atom": 4.7, "centre_eV": -5.46, "lower_mark_eV": -8.7, "upper_mark_eV": -2.2}, "Cl 3p": {"electrons_per_atom": 5.4, "centre_eV": -2.98, "lower_mark_eV": -5.4, "upper_mark_eV": -1.5}}, "states_at_the_fermi_level_per_eV_per_atom": 0.094, "mean_states_per_eV_per_atom_in_ranges_from_the_fermi_level": {"−1.5 to 0 eV": 0.34, "−0.3 to 0 eV": null, "0 to 0.3 eV": null, "0 to 1.5 eV": 0.31}, "shares_at_the_fermi_level_percent": {"Os 5d": 58, "O 2p": 30, "Cl 3p": 10, "the rest": 2}, "states_at_the_fermi_level_per_eV_per_atom_of_its_element": {"Os 5d": 0.31, "O 2p": 0.095, "Cl 3p": 0.022}}, "structure": {"cell": {"a": 16.619, "b": 8.496, "c": 10.487, "beta": 109.09}, "sites": [["K", "8f", 0.2223, 0.0331, 0.3629], ["Os", "4e", 0, 0.4416, 0.25], ["Os", "8f", 0.0014, 0.2104, 0.9569], ["O", "4a", 0, 0, 0], ["O", "8f", 0.0003, 0.2924, 0.12], ["O", "8f", 0.0006, 0.403, 0.8764], ["Cl", "4e", 0, 0.919, 0.25], ["Cl", "8f", 0.1499, 0.2023, 0.6234], ["Cl", "8f", 0.1524, 0.208, 0.0335], ["Cl", "8f", 0.1519, 0.436, 0.327]], "relaxed_in": "r²SCAN", "starting_structure": "a guess, made by putting other elements into another crystal's structure, and relaxing or resizing it with learned potentials"}, "ground_state": {"method": "r²SCAN", "program": "our DFT code", "energy_above_hull_meV_per_atom": 0, "magnetic_order": "antiferromagnetic"}, "notes_on_the_results": {"notes": ["No value is given for the mean density of states from −0.3 to 0 eV or from 0 to 0.3 eV, since the k-mesh may be too coarse for them.", "Averaged over about 0.1 eV, the curve that gives the ranges' means has 0.186 at its own Fermi level, so the figures at the Fermi level depend much on how the states are smeared and sampled.", "Within 1.5 eV of the Fermi level the density of states, per eV and atom and averaged over about 0.1 eV, is highest (0.82) at −0.75 eV. It stays above half of that from −0.93 to −0.43 eV. Within 1.5 eV of the Fermi level it is lowest (0.047) at +0.10 eV."]}, "run_times": {"this_property": ["Our DFT code, r²SCAN single point with density of states (34 atoms, 48 k-points, 567-point k-mesh for the density of states, spin-polarised): 12 min on 16 vCPUs (Intel Xeon)."]}}